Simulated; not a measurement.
{"formula": "NiAuSi2", "space_group": "P-3m1", "property": "Bader charges", "method": {"name": "r²SCAN, with Bader's analysis of the density", "program": "our DFT code", "known_error": "In our tests on over 100 crystals, our DFT code's and VASP's mean charges of an element differed by 0.01 e in the median, and by about 0.3 e at most, in perchlorates, where our DFT code's match a calculation with all the electrons."}, "notes": ["A Bader charge is not an oxidation state: in a salt it's usually smaller, and in an alloy it also counts how the atoms share the space.", "Our own script averages the atoms' charges, and gives any maximum of the density on a bond between two like atoms of a non-metal or metalloid to those atoms.", "Electrons between the atoms, as in an electride, count as an atom's unless the density has a maximum there.", "The values leave out spin–orbit coupling."], "structure": {"cell": {"a": 3.671, "c": 5.073}, "sites": [["Ni", "1a", 0, 0, 0], ["Au", "1b", 0, 0, 0.5], ["Si", "2d", "1/3", "2/3", 0.1753]], "relaxed_in": "r²SCAN", "starting_structure": "a guess, made by putting other elements into another crystal's structure, and relaxing or resizing it with learned potentials"}, "values": {"mean_charges_e": {"Ni": -0.66, "Au": -0.58, "Si": 0.62}, "mean_basin_volumes_Å3": {"Ni": 12.1, "Au": 21.2, "Si": 12.9}}, "ground_state": {"method": "r²SCAN", "program": "our DFT code", "energy_above_hull_meV_per_atom": 77, "magnetic_order": "none"}, "run_times": {"this_property": ["Our DFT code, r²SCAN single point with Bader charges (4 atoms, 3,888 k-points): 21 s on 4 vCPUs (AMD EPYC)."]}}